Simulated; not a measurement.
{"property": "cleavage", "host": "Cu2O", "host_structure": "cuprite", "plane": "(1 1 1)", "series": ["The cleavage of cuprite Cu2O", "The cleavage of cuprite crystals on (1 1 1)"], "definition": "The work of separation is the energy to part the crystal at a cut, per unit area, and so is the sum of the two new faces' energies. The rigid one moves the two sides apart with no atom relaxed, and the traction is its slope with the opening. The cut is the one with the lowest relaxed work that was found in the plane's own cell, and the lowest work also counts any wider cell that was searched. Griffith's toughness is the stress intensity at which a sharp mode-I crack on this plane releases the lowest work, by anisotropic elasticity in plane strain. It is given as a range over the directions of the crack's front. It leaves out lattice trapping and plastic flow, so a ductile metal's real toughness is far higher. The z axis is the plane's normal, so a slab's upper face is (1 1 1).", "method": "r²SCAN in VASP 6.6.1 (a patched build), on 42 atoms that are 17.2 Å thick, in a cell of 6.01 × 6.01 Å at 60°, with about 12.5 Å of vacuum once they're apart. The learned potential PET-MAD ranked 21 cuts of the plane's own cell, and searched the lowest for other forms, in 128 relaxations from shakes and bursts of heat. It searched 1 doubled cell likewise, for reconstructions and stepped cuts, in 1234 more. r²SCAN then relaxed the starts that are listed, and every value and structure here is DFT's. No atom was added or removed, and a reconstruction of a longer period would be missed. Forms in which N or O pairs as in a molecule were left out, where there was any other. Proposed forms in which a layer peels off were left out, since in a metastable crystal they begin another phase. So were clean faces on which the search's heat or hard shakes had put an atom on another element's site, or sunk one metal below another, which takes diffusion. The slab's middle, with 8 of its atoms, was held as in the crystal. The rest was relaxed on 9 k-points, and the energy is on 16 k-points, with Gaussian smearing of 0.07 eV and, where its faces differ, a dipole correction. A relaxation had that only if the slab has a gap and its two vacuum levels differ by over 1 eV. The closed cell has the same points in the plane, and its cut was opened by lengthening its third vector. All values are from plane waves to 600 eV and the PAW datasets Cu_GW and O_GW_new. Stresses were corrected for the basis's Pulay stress. Moments, parallel on each face, were tried on the atoms that lose bonds, in the rigid cut and in any low slab with a gap under 0.6 eV. A magnetic state is given if it's over 4 meV lower, so where moments are just setting in, a traction can be too high by a few per cent of the peak. PBEsol and r²SCAN+rVV10 repeated the key energies, and the traction at r²SCAN's peak, as single points on its structures, strained to their own lattices, but for r²SCAN+rVV10, which is on r²SCAN's. HSE06 repeated the relaxed work on the unstrained structures and 9 k-points, with r²SCAN's change to the finer mesh added. The other functionals had the starting moments of r²SCAN's magnetic states, and tried no others. Bader's charges are from critic2. Neighbours are listed out to 2.24 Å, or to 1.22 times the nearest one's distance if that is more, and gaps are those on the k-mesh. There is no spin–orbit coupling, zero-point motion or temperature.", "known_errors": "On the cases calculated so far, the main method missed its check against published measurements, most of them taken from abstracts or at second hand: Griffith's toughness was off by 31% (0.18 MPa√m) at the median of 37 measured planes of brittle crystals, and too low in 25, and the order was right in 92% of the pairs whose measurements differ by over 30%. The plane of lowest toughness was one that is seen to cleave most readily in 36 of 47 crystals. In a sample of planes, a finer k-mesh or a thicker slab moved the work by under 1%, but by 3% where a face reconstructs deeply. Single points in a second code, our DFT code, on the same structures gave most works within 2%, and all within about 4%. With dispersion a slab still attracts its images: twice the vacuum raised such functionals' works by up to 0.013 J/m², which is 3% of a layered crystal's. A harder search of the wider cells was then added wherever a wider form competes, except in metallic elements, but such a plane may have a still lower one. The traction is that of the cut of the lowest rigid work, and on the learned potential another cut's peak is over 10% lower in 4% of planes.", "doubts": ["Some of these results are doubtful; see the notes after them."], "rigid_work_of_separation_J_per_m2": {"r2SCAN": 2.05, "PBEsol": 1.975, "r2SCAN+rVV10": 2.44}, "relaxed_work_of_separation_J_per_m2": {"r2SCAN": 1.704, "PBEsol": 1.588, "r2SCAN+rVV10": 2.07, "HSE06": 1.562}, "relaxed_work_of_separation_in_a_wider_cell_J_per_m2": {"r2SCAN": 1.645, "PBEsol": 1.53, "r2SCAN+rVV10": 2.02}, "agreement_on_the_lowest_work": "The methods span 0.49 J/m², or 28% of their mean size.", "peak_traction_GPa": {"r2SCAN": 18.3, "PBEsol": 18.7, "r2SCAN+rVV10": 19.7}, "agreement_on_the_traction": "The methods span 1.4 GPa, or 7% of their mean size.", "opening_at_the_peak_r2SCAN_ang": 0.36, "Griffith_toughness_r2SCAN_MPa_sqrt_m": [0.219, 0.219], "stiffness_along_the_normal_r2SCAN_GPa": 136, "cut": {"bonds_broken_in_the_cell": "2 Cu–O of 1.84 Å", "outermost_atoms": "1 O on both faces", "gap_between_its_atomic_planes_ang": 1.23, "bonds_broken_per_nm2": 6.4, "rigid_work_per_broken_bond_r2SCAN_eV": 2.0}, "perfect_crystal_r2SCAN": {"space_group": "Pn-3m (224)", "conventional_cell_to_which_the_indices_refer": {"a_ang": 4.247}, "gap_eV": 0.79, "atoms": [{"element": "O", "neighbours_ang": "4 Cu at 1.839", "bader_charge_e": -1.11}, {"element": "Cu", "neighbours_ang": "2 O at 1.839", "bader_charge_e": 0.56}]}, "rigid_opening_r2SCAN": {"columns": ["opening_ang", "energy_J_per_m2", "traction_GPa", "gap_eV"], "rows": ["0 | 0.0 | -0.03 | 0.79", "0.15 | 0.118 | 13.7 | 0.76", "0.3 | 0.363 | 18.1 | 0.71", "0.36 | 0.472 | 18.3 | 0.69", "0.45 | 0.635 | 17.9 | 0.66", "0.6 | 0.89 | 16.0 | 0.6", "0.8 | 1.178 | 12.9 | 0.53", "1.05 | 1.449 | 9.09 | 0.47", "1.4 | 1.697 | 5.43 | 0.42", "1.9 | 1.886 | 2.28 | 0.42", "2.6 | 1.996 | 0.85 | 0.46", "3.6 | 2.04 | 0.26 | 0.53", "apart | 2.051 | – | 0.6"]}, "starts_on_the_coarser_mesh_r2SCAN": [{"start": "the rigid cut", "work_J_per_m2": 1.95}, {"start": "the rigid cut", "cut": {"bonds_broken_in_the_cell": "2 Cu–O of 1.84 Å", "outermost_atoms": "1 O on the upper face and 1 Cu on the lower", "shape": "the sides interlock by 0.61 Å"}, "work_J_per_m2": 2.89}, {"start": "the potential's lowest", "work_J_per_m2": 1.7, "ended": "as the one given"}, {"start": "the potential's lowest", "cut": {"bonds_broken_in_the_cell": "2 Cu–O of 1.84 Å", "outermost_atoms": "1 O on the upper face and 1 Cu on the lower", "shape": "the sides interlock by 0.61 Å"}, "work_J_per_m2": 2.26}, {"start": "a trial of moments", "cut": {"bonds_broken_in_the_cell": "2 Cu–O of 1.84 Å", "outermost_atoms": "1 O on the upper face and 1 Cu on the lower", "shape": "the sides interlock by 0.61 Å"}, "work_J_per_m2": 2.21}, {"start": "a shake of the best", "work_J_per_m2": 1.7}, {"start": "the potential's lowest", "cells": 2, "work_J_per_m2": 1.64, "ended": "as the one given"}, {"start": "a shake of the best", "cells": 2, "work_J_per_m2": 1.64}], "relaxed_slab_r2SCAN": {"slab_gap_eV": 0.78, "ionisation_energy_of_the_highest_filled_level_which_may_be_a_surface_state_eV": 5.03, "outermost_atoms_of_either_face": [{"element": "O", "depth_ang": 0.0, "moved_outwards_ang": 0.01, "moved_sideways_ang": 0.7, "neighbours_ang": "3 Cu at 1.808", "bader_charge_e": -1.05}, {"element": "Cu", "depth_ang": 0.62, "moved_outwards_ang": 0.0, "moved_sideways_ang": 0.65, "neighbours_ang": "1 O at 1.801, 1 O at 1.847", "bader_charge_e": 0.63}, {"element": "Cu", "depth_ang": 0.67, "moved_outwards_ang": -0.05, "moved_sideways_ang": 0.56, "neighbours_ang": "1 O at 1.810, 1 O at 1.850", "bader_charge_e": 0.6}, {"element": "Cu", "depth_ang": 0.68, "moved_outwards_ang": -0.06, "moved_sideways_ang": 0.76, "neighbours_ang": "1 O at 1.811, 1 O at 1.862", "bader_charge_e": 0.61}, {"element": "Cu", "depth_ang": 1.09, "moved_outwards_ang": -0.47, "moved_sideways_ang": 1.36, "neighbours_ang": "1 O at 1.898", "bader_charge_e": 0.33}], "structure": {"cell_ang": [[6.006, 0.0, 0.0], [3.003, 5.202, 0.0], [0.0, 0.0, 28.4]], "atoms_ang": ["O -0.018 -0.696 6.243", "Cu 2.772 0.397 7.332", "Cu -1.533 -1.422 6.917", "Cu 0.086 0.981 6.920", "Cu 1.462 -1.516 6.860", "O 5.989 2.781 7.381", "O 3.017 1.681 8.709", "Cu 5.998 3.201 9.215", "Cu 1.523 0.872 9.468", "Cu 3.005 3.399 9.341", "Cu 4.488 0.811 9.391", "O 9.012 5.138 9.953", "O 6.005 3.470 11.061", "Cu 9.003 5.163 11.779", "Cu 4.511 2.601 11.732", "Cu 6.008 5.201 11.720", "Cu 7.503 2.596 11.722", "O 12.014 6.935 12.379", "O 9.011 5.201 13.605", "Cu 12.014 6.935 14.218", "Cu 7.509 4.334 14.218", "Cu 9.011 6.935 14.218", "Cu 10.512 4.334 14.218", "O 15.017 8.669 14.831", "O 12.014 6.935 16.057", "Cu 15.024 8.707 16.658", "Cu 10.508 6.067 16.705", "Cu 12.014 8.669 16.716", "Cu 13.521 6.072 16.715", "O 18.023 10.400 17.376", "O 15.016 8.732 18.484", "Cu 18.029 10.669 19.222", "Cu 13.495 7.796 18.968", "Cu 15.017 10.471 19.096", "Cu 16.537 7.858 19.046", "O 21.011 12.189 19.728", "O 18.039 11.089 21.056", "Cu 21.256 13.473 21.105", "Cu 16.552 10.090 21.520", "Cu 17.936 12.889 21.517", "Cu 19.563 10.185 21.576", "O 24.046 14.566 22.194"]}}, "slab_in_the_wider_cell_r2SCAN": {"cell": "6.01 × 10.40 Å", "sort": "a reconstruction of the same cut", "slab_gap_eV": 0.75, "ionisation_energy_of_the_highest_filled_level_which_may_be_a_surface_state_eV": 4.92, "outermost_atoms_of_either_face": [{"element": "O", "depth_ang": 0.0, "neighbours_ang": "2 Cu at 1.808, 1 Cu at 1.818", "bader_charge_e": -1.04}, {"element": "Cu", "depth_ang": 0.6, "neighbours_ang": "1 O at 1.806, 1 O at 1.856", "bader_charge_e": 0.62}, {"element": "Cu", "depth_ang": 0.66, "neighbours_ang": "1 O at 1.810, 1 O at 1.856", "bader_charge_e": 0.6}, {"element": "Cu", "depth_ang": 0.66, "neighbours_ang": "1 O at 1.818, 1 O at 1.863", "bader_charge_e": 0.6}, {"element": "Cu", "depth_ang": 0.94, "neighbours_ang": "1 O at 1.903", "bader_charge_e": 0.33}], "structure": {"cell_ang": [[6.006, 0.0, 0.0], [0.0, 10.403, 0.0], [0.0, 0.0, 28.4]], "atoms_ang": ["O 0.368 0.308 6.279", "Cu 2.415 2.580 7.214", "Cu -1.021 -0.660 6.940", "Cu 0.058 1.963 6.941", "Cu 1.821 -0.579 6.883", "O 5.642 3.719 7.367", "O 3.202 1.736 8.726", "Cu 5.832 3.599 9.228", "Cu 1.723 0.853 9.375", "Cu 3.048 3.432 9.483", "Cu 4.719 0.902 9.312", "O 8.822 5.209 9.950", "O 6.008 3.469 11.077", "Cu 8.936 5.221 11.776", "Cu 4.512 2.600 11.740", "Cu 5.997 5.192 11.755", "Cu 7.514 2.605 11.721", "O 12.013 6.935 12.379", "O 9.010 5.201 13.605", "Cu 12.013 6.935 14.218", "Cu 7.509 4.334 14.218", "Cu 9.010 6.935 14.218", "Cu 10.512 4.334 14.218", "O 15.016 8.669 14.831", "O 12.013 6.935 16.057", "Cu 15.091 8.649 16.660", "Cu 10.517 6.062 16.716", "Cu 12.024 8.678 16.682", "Cu 13.522 6.067 16.697", "O 18.018 10.401 17.360", "O 15.205 8.661 18.486", "Cu 18.195 10.271 19.209", "Cu 13.728 7.766 19.125", "Cu 14.973 10.437 18.954", "Cu 16.739 7.815 19.062", "O 20.825 12.134 19.711", "O 18.385 10.150 21.070", "Cu 21.612 11.289 21.223", "Cu 16.837 9.247 21.554", "Cu 17.963 11.906 21.496", "Cu 20.001 9.328 21.497", "O 23.658 13.562 22.158", "O 2.636 5.509 6.279", "Cu 6.596 7.782 7.214", "Cu 1.183 4.622 6.883", "Cu 2.947 7.165 6.941", "Cu 4.026 4.542 6.940", "O 9.376 8.921 7.367", "O 5.809 6.937 8.726", "Cu 9.185 8.800 9.228", "Cu 4.292 6.104 9.312", "Cu 5.963 8.634 9.483", "Cu 7.288 6.055 9.375", "O 12.202 10.410 9.950", "O 9.009 8.670 11.077", "Cu 12.088 10.422 11.776", "Cu 7.503 7.807 11.721", "Cu 9.021 10.393 11.755", "Cu 10.505 7.802 11.740", "O 15.016 12.136 12.379", "O 12.013 10.402 13.605", "Cu 15.016 12.136 14.218", "Cu 10.512 9.536 14.218", "Cu 12.013 12.136 14.218", "Cu 13.515 9.536 14.218", "O 18.020 13.870 14.831", "O 15.016 12.136 16.057", "Cu 17.945 13.850 16.660", "Cu 13.508 11.269 16.697", "Cu 15.006 13.879 16.682", "Cu 16.513 11.264 16.716", "O 21.024 15.602 17.360", "O 17.831 13.862 18.486", "Cu 20.848 15.472 19.209", "Cu 16.297 13.016 19.062", "Cu 18.064 15.639 18.954", "Cu 19.308 12.967 19.125", "O 24.224 17.336 19.711", "O 20.657 15.352 21.070", "Cu 23.437 16.491 21.223", "Cu 19.042 14.530 21.497", "Cu 21.080 17.108 21.496", "Cu 22.205 14.449 21.554", "O 27.397 18.763 22.158"]}}, "notes_on_the_results": {"doubts": ["Even in the plane's own cell, the clean faces are a reconstruction that the search found, and which may need heat to form. Relaxed as they were cut, their work without spin is 0.25 J/m², or 15%, higher.", "HSE06 wasn't run in the wider cell."]}, "run_times": ["r²SCAN relaxation of the crystal, in VASP (6 atoms): 124 s on 16 vCPUs (AMD EPYC).", "a search of cuts and their faces on the learned potential PET-MAD (42 atoms): 409 s on 16 vCPUs (AMD EPYC).", "r²SCAN relaxation of a slab, in VASP, 8 runs (42 to 84 atoms): 997 to 3,739 s each on 32 vCPUs (AMD EPYC, Intel Xeon).", "r²SCAN trial of moments, in VASP (42 atoms): 2,388 s on 32 vCPUs (AMD EPYC).", "r²SCAN relaxation of a slab, from a shake, in VASP, 2 runs (42 to 84 atoms): 2,026 to 6,425 s each on 32 vCPUs (AMD EPYC).", "r²SCAN single point of a slab, in VASP, 7 runs (42 to 84 atoms): 150 to 2,959 s each on 32 vCPUs (AMD EPYC).", "r²SCAN single point of the closed cell, in VASP, 2 runs (42 atoms): 129 to 158 s each on 32 vCPUs (AMD EPYC, Intel Xeon).", "r²SCAN single point of a partly opened cut, in VASP, 11 runs (42 atoms): 113 to 363 s each on 32 vCPUs (AMD EPYC, Intel Xeon).", "PBEsol relaxation of the crystal, in VASP (6 atoms): 32 s on 16 vCPUs (Intel Xeon).", "PBEsol single point of the closed cell, in VASP (42 atoms): 98 s on 32 vCPUs (AMD EPYC).", "PBEsol single point of a slab, in VASP, 4 runs (42 to 84 atoms): 216 to 2,447 s each on 32 vCPUs (AMD EPYC, Intel Xeon).", "PBEsol single point of a partly opened cut, in VASP (42 atoms): 93 s on 32 vCPUs (Intel Xeon).", "r²SCAN+rVV10 single point of the closed cell, in VASP (42 atoms): 143 s on 32 vCPUs (AMD EPYC).", "r²SCAN+rVV10 single point of a slab, in VASP, 4 runs (42 to 84 atoms): 299 to 2,360 s each on 32 vCPUs (AMD EPYC).", "r²SCAN+rVV10 single point of a partly opened cut, in VASP (42 atoms): 180 s on 32 vCPUs (AMD EPYC).", "HSE06 single point of the closed cell, in VASP (42 atoms): 5,124 s on 32 vCPUs (Intel Xeon).", "HSE06 single point of a slab, in VASP (42 atoms): 8,223 s on 32 vCPUs (Intel Xeon).", "a search of faces in a wider cell on the learned potential PET-MAD, 2 runs (84 atoms): 2,782 to 8,993 s each on 16 vCPUs (AMD EPYC).", "r²SCAN phonons and stiffness of the unstrained crystal, in VASP (24 atoms): 298 s on 32 vCPUs (Intel Xeon)."]}